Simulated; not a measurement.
{"material": "Fm-3m Ag(110) on C2/c LiTa₃O₈(110)", "family": "metals on semiconductors and insulators", "design": {"substrate": "LiTa3O8", "film": "Ag", "fit": 1}, "method": "One abrupt interface between two stoichiometric slabs in vacuum, at 0 K, with the film strained to the substrate. Indices are on the axes of each space group's standard setting. Each crystal was relaxed beforehand in r²SCAN+rVV10 in VASP. The learned potential PET-MAD ranked its faces and endings, and with D3 chose the arrangement, and but for magnetic metals and some other magnets set the film's thinning and inner displacements and each slab's far face, which DFT holds as they are. r²SCAN+rVV10 in our DFT code (PAW, 480 eV, dipole correction) relaxed up to 6 Å on each side of the interface, and the same atoms of each slab alone, for up to three pairs of endings. The values are those of the pair with the highest work of separation less the cost of its two cuts, which is the potential's less what the bare slabs gain in DFT. Band edges are those of the unstrained bulk crystals in HSE06, plus any spin–orbit shift from r²SCAN in VASP, lined up by the atoms' potentials in each slab's middle, and followed to the interface along any field there.", "check_against_measurements": {"summary": "The barriers were compared with published measurements on 249 pairs, whatever face was measured and with a pair's two barriers related by its measured gap, and were 0.45 eV off for electrons and 0.53 for holes (root mean square), with the largest misses on wide gaps. Their differences between two substrates under one metal beat predicting none, though for electrons only narrowly without the gaps of over 5 eV, but those between two metals on one substrate didn't: they were 0.44 eV off against 0.38, though 70% of those measured at 0.2 eV or more had the right sign. The works were compared with those of 62 pairs, mostly from liquid drops on ceramics or glass and then raised by 28% (the median by which the solid metals' calculated surface energies exceed their liquids' measured surface tensions), and were 0.76 J/m² too high on average, most of all on nitrides, SiC and diamond, and their differences were worse than predicting none (1.04 against 0.54 J/m²). The dipole is unchecked. Where two metals' barriers were calculated to differ by 0.65 eV or more, the measured difference was typically a third of that, so a ranking of metals is the calculation's, and may not hold in real contacts. The 25 electron barriers that were calculated at 0.6 eV or less, with 1.5 eV or more for holes, were 0.5 eV too low on average. About a fifth of the library was added after this comparison: most of its magnets, ordered alloys and semimetals, every crystal of over 24 atoms, and those with Pr, Nd or a noble gas. Eleven electron barriers with those metals, seven of them Cr's, were then 0.77 eV off, or 0.43 without Cr on BN, which was 2.2 eV too low. Three more were stopped unfinished.", "properties": {"electron barrier": {"bar": "missed, with an error in a change of substrate of 0.63 eV, against a bar of 0.40 and 1.31 for predicting no change", "least_change_taken_as_resolved": "0.65 eV"}, "hole barrier": {"bar": "missed, with an error in a change of substrate of 0.80 eV, against a bar of 0.40 and 1.71 for predicting no change", "least_change_taken_as_resolved": "0.8 eV"}}, "failed": {"a barrier's change between two metals on one substrate": "an error of 0.44 eV, against a bar of 0.40 and 0.38 for predicting no change", "work of separation": "an error in a change of 1.04 J/m², against a bar of 0.45 and 0.54 for predicting no change"}}, "known_limit": "Against measurements of liquid metals on crystals with a gap, this method's works of separation did worse than predicting no change. They are those of ideal, clean faces, and can be many times the measured ones, above all on diamond, SiC and nitrides.", "warnings": ["Nothing tests how far the two crystals would react in time, or whether this interface could be grown. Other faces, endings or oxygen contents can give very different values."], "caution": "Some of these results are doubtful; see the notes after them.", "substrate": {"formula": "LiTa3O8", "space_group": "C2/c", "lattice_lengths_A": [9.385, 11.5, 5.027], "face": "(110)", "cells_in_the_ending": 1, "outer_planes_before_relaxing": "O, O at 1.3 Å, LiTaO at 1.8 Å, O at 2.1 Å (the cut goes through a plane of O₂, and leaves it partly filled, with O)", "on_the_relaxed_bare_face": "each element's outermost atom lies at a depth of 0.0 Å for O, 1.6 Å for Ta and 2.2 Å for Li", "hse06_gap_eV": 4.91, "r2scan_rvv10_gap_without_spin_orbit_coupling_eV": 3.9, "spin_orbit_coupling_included": true, "bare_ionisation_energy_eV": 9.98, "bare_electron_affinity_eV": 5.07}, "film": {"formula": "Ag", "space_group": "Fm-3m", "lattice_lengths_A": [4.083, 4.083, 4.083], "face": "(110)", "cells_in_the_ending": 1, "outer_planes_before_relaxing": "Ag, Ag at 1.4 Å, Ag at 2.9 Å", "note": "The lattice lengths are the unstrained crystal's, and the bare levels the strained film's.", "bare_work_function_eV": 4.08}, "fit": "3 cells of Ag(110) on 1 of LiTa₃O₈(110), with [1-1-2] along [001], in 37.3 Å² and 96 atoms; the film is strained by +5.0% and +0.5% in the plane and −1.6% along its normal", "values": {"electron_barrier_eV": 0.2, "hole_barrier_eV": 4.71, "work_of_separation_J_per_m2": 0.58, "shortest_distance_across_A": 2.33, "interface_dipole_eV": -1.19}, "standard_errors": {"electron_barrier_eV": 0.2, "hole_barrier_eV": 0.2, "interface_dipole_eV": 0.2}, "definitions": {"electron_barrier_eV": "The substrate's conduction edge less the Fermi level.", "hole_barrier_eV": "The Fermi level less the substrate's valence edge.", "work_of_separation_J_per_m2": "The energy to part the interface into two relaxed slabs, with the film still strained.", "shortest_distance_across_A": "The shortest distance between an atom of the substrate and one of the film.", "interface_dipole_eV": "How far joining raises the film's levels against the substrate's, from where a common vacuum level puts them.", "standard_errors": "Rough allowances for tied endings, a field in a slab, charge in r²SCAN's bands or a semimetal's gap on the k-mesh. They aren't statistical, and leave out the method's own error."}, "search": ["the learned potential PET-MAD, with D3's dispersion, relaxed 32 placings of 2 pairs of endings, and has a work of separation of 0.85 J/m² for this one", "LiTa₃O₈ ends, before relaxing and in one cell of its face, in O, O at 1.3 Å, LiTaO at 1.8 Å, O at 2.1 Å (the cut goes through a plane of O₂, and leaves it partly filled, with O)"], "other_endings": ["in the same DFT with LiTa₃O₈ ending in Li, O at 0.6 Å, O at 1.8 Å, TaO at 2.4 Å (the cut goes through a plane of O₂, and leaves it partly filled, with O), which ranks 0.11 J/m² behind: electron barrier 0.31 eV, hole barrier 4.59 eV, dipole +1.04 eV and work of separation 0.46 J/m², with a bare ionisation energy of 7.64 eV for LiTa₃O₈ and Ag–O nearest across (its joined cell's furthest atom, of Li, moved 0.99 Å; less sure, for charge in r²SCAN's own bands)"], "bonding": "shortest distance across 2.33 Å (Ag–O, the film's atom first); contacts within 1.17 times their covalent radii and 0.7 Å of both atoms' shortest: Ag–O 5.4 per nm² at 2.33–2.39 Å", "structure": {"cell_A": [[5.027, 0.0, 0.0], [-0.063, 7.421, 0.0], [0.0, 0.0, 48.0]], "symbols": "O O Ta Li O O O O Ta Ta O O O O Ta Ta O O O O Li Ta O O O O Ta Li O O O O Ta Ta O O O O Ta Ta O O O O Li Ta O O O O Ta Li O O O O Ta Ta O O O O Ta Ta O O O O Li Ta O O Ag Ag Ag Ag Ag Ag Ag Ag Ag Ag Ag Ag Ag Ag Ag Ag Ag Ag Ag Ag Ag Ag Ag Ag", "substrate_atoms": 72, "positions_from_the_learned_potential_A": [[1.55, 0.21, 6.98], [4.38, 1.63, 8.32], [0.99, 0.64, 8.55], [0.86, 4.19, 9.23], [1.82, 2.46, 8.97], [-0.05, 6.38, 9.07], [2.62, 0.1, 9.76], [4.01, 4.07, 9.76], [3.46, 2.24, 9.87], [3.55, 5.95, 10.22], [0.06, 1.33, 10.84], [1.81, 5.09, 10.79], [2.62, 2.25, 11.66], [4.39, 6.09, 11.86], [1.05, 1.49, 12.46], [1.06, 5.08, 12.59], [0.29, 3.4, 12.65], [1.88, 7.15, 12.68], [4.47, 0.89, 13.46], [2.64, 4.85, 13.53], [3.58, 3.03, 13.79], [3.54, 6.64, 13.83], [0.13, 5.74, 14.26], [1.83, 1.99, 14.36], [2.82, 6.89, 15.53], [4.52, 3.14, 15.63], [1.11, 2.25, 16.06], [1.07, 5.86, 16.1], [2.01, 4.03, 16.36], [0.24, 0.57, 16.43], [2.78, 1.71, 17.16], [4.34, 5.51, 17.23], [3.63, 3.79, 17.32], [3.58, 7.39, 17.35], [0.27, 2.82, 18.06], [1.96, 6.61, 18.13], [2.75, 3.77, 19.04], [4.51, 0.14, 19.1], [1.13, 2.99, 19.82], [1.09, 6.59, 19.84], [0.37, 4.86, 19.93], [1.99, 1.24, 20.0], [4.53, 2.38, 20.73], [2.7, 6.34, 20.8], [3.64, 4.52, 21.06], [3.66, 0.71, 21.1], [0.19, 7.23, 21.53], [1.89, 3.48, 21.63], [2.94, 0.96, 22.8], [4.58, 4.63, 22.9], [1.18, 3.74, 23.33], [1.13, 7.35, 23.37], [2.07, 5.52, 23.63], [0.3, 2.06, 23.7], [2.83, 3.22, 24.49], [4.43, 6.98, 24.54], [3.67, 5.29, 24.54], [3.72, 1.46, 24.61], [0.31, 4.26, 25.3], [2.14, 0.67, 25.45], [2.9, 5.27, 26.39], [4.68, 1.62, 26.36], [1.2, 4.41, 26.9], [1.3, 0.68, 27.18], [0.66, 6.3, 27.35], [2.16, 2.79, 27.3], [4.78, 3.96, 28.09], [2.95, 0.44, 28.12], [3.84, 6.14, 27.91], [3.83, 2.25, 28.43], [0.41, 1.3, 28.84], [3.07, 2.67, 29.99], [2.08, 6.86, 41.02], [4.6, 6.86, 39.76], [2.09, 6.86, 38.26], [4.6, 6.86, 36.87], [2.09, 6.87, 35.45], [4.61, 6.87, 34.07], [2.09, 6.89, 32.58], [4.61, 6.86, 31.3], [3.8, 1.91, 41.02], [1.29, 1.91, 39.76], [3.8, 1.92, 38.26], [1.29, 1.91, 36.87], [3.8, 1.92, 35.45], [1.3, 1.93, 34.02], [3.82, 1.93, 32.62], [1.23, 1.85, 31.25], [0.43, 4.39, 41.02], [2.94, 4.39, 39.76], [0.43, 4.39, 38.26], [2.94, 4.39, 36.87], [0.44, 4.39, 35.45], [2.95, 4.39, 34.06], [0.45, 4.4, 32.59], [2.94, 4.58, 31.28]], "relaxed_positions_A": [[1.55, 0.21, 6.98], [4.38, 1.63, 8.32], [0.99, 0.64, 8.55], [0.86, 4.19, 9.23], [1.82, 2.46, 8.97], [-0.05, 6.38, 9.07], [2.62, 0.1, 9.76], [4.01, 4.07, 9.76], [3.46, 2.24, 9.87], [3.55, 5.95, 10.22], [0.06, 1.33, 10.84], [1.81, 5.09, 10.79], [2.62, 2.25, 11.66], [4.39, 6.09, 11.86], [1.05, 1.49, 12.46], [1.06, 5.08, 12.59], [0.29, 3.4, 12.65], [1.88, 7.15, 12.68], [4.47, 0.89, 13.46], [2.64, 4.85, 13.53], [3.58, 3.03, 13.79], [3.54, 6.64, 13.83], [0.13, 5.74, 14.26], [1.83, 1.99, 14.36], [2.82, 6.89, 15.53], [4.52, 3.14, 15.63], [1.11, 2.25, 16.06], [1.07, 5.86, 16.1], [2.01, 4.03, 16.36], [0.24, 0.57, 16.43], [2.78, 1.71, 17.16], [4.34, 5.51, 17.23], [3.63, 3.79, 17.32], [3.58, 7.39, 17.35], [0.27, 2.82, 18.06], [1.96, 6.61, 18.13], [2.75, 3.77, 19.04], [4.51, 0.14, 19.1], [1.13, 2.99, 19.82], [1.09, 6.59, 19.84], [0.37, 4.86, 19.93], [1.99, 1.24, 20.0], [4.53, 2.38, 20.73], [2.7, 6.34, 20.8], [3.64, 4.52, 21.06], [3.66, 0.71, 21.1], [0.19, 7.23, 21.53], [1.89, 3.48, 21.63], [2.94, 0.96, 22.8], [4.58, 4.63, 22.9], [1.18, 3.74, 23.33], [1.13, 7.35, 23.37], [2.07, 5.52, 23.63], [0.3, 2.06, 23.7], [2.84, 3.22, 24.47], [4.42, 6.98, 24.52], [3.66, 5.28, 24.58], [3.72, 1.45, 24.65], [0.34, 4.29, 25.31], [2.12, 0.69, 25.46], [2.89, 5.26, 26.38], [4.67, 1.63, 26.35], [1.18, 4.42, 26.97], [1.29, 0.68, 27.21], [0.64, 6.3, 27.37], [2.14, 2.79, 27.34], [4.75, 3.94, 28.11], [2.93, 0.44, 28.13], [3.83, 6.08, 28.06], [3.79, 2.24, 28.46], [0.39, 1.31, 28.84], [3.1, 2.63, 30.05], [2.06, 6.89, 40.98], [4.57, 6.88, 39.72], [2.06, 6.89, 38.23], [4.57, 6.88, 36.84], [2.06, 6.87, 35.42], [4.57, 6.88, 34.04], [2.07, 6.88, 32.58], [4.6, 6.84, 31.27], [3.78, 1.94, 40.98], [1.26, 1.94, 39.72], [3.78, 1.94, 38.23], [1.26, 1.94, 36.84], [3.77, 1.94, 35.43], [1.28, 1.94, 34.01], [3.8, 1.91, 32.62], [1.21, 1.8, 31.27], [0.4, 4.41, 40.98], [2.92, 4.41, 39.72], [0.41, 4.41, 38.23], [2.92, 4.41, 36.84], [0.4, 4.4, 35.4], [2.91, 4.38, 33.99], [0.4, 4.37, 32.54], [2.88, 4.65, 31.19]], "largest_force_eV_per_A": 0.072}, "notes_on_the_results": {"warnings": ["LiTa₃O₈'s bare levels, and so the dipole, are those of its partly filled plane, and may be far from a real surface's. So may the line-up, where the crystals hardly bond.", "The Fermi level has reached r²SCAN's own conduction band, whose carriers hold it back, so the barriers are less sure. The edges are read just behind the relaxed atoms."]}, "run_times": ["structure search with the learned potential PET-MAD and D3 (96 atoms): 275 s on 16 vCPUs (AMD EPYC).", "r²SCAN+rVV10 potentials and edges of a bulk crystal in our DFT code (24 atoms): 10 s on 16 vCPUs (AMD EPYC).", "HSE06 band edges of a bulk crystal in our DFT code (24 atoms): 12 s on 60 vCPUs (AMD EPYC).", "r²SCAN+rVV10 relaxation of a slab in our DFT code, 5 runs (24 to 96 atoms): 13 to 432 s each on 16 vCPUs (AMD EPYC).", "r²SCAN+rVV10 single point of a slab in our DFT code, 5 runs (24 to 96 atoms): 27 to 192 s each on 16 vCPUs (AMD EPYC)."]}